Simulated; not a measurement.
{"material": "Fm-3m NbN(100) on I4mm BaSrTi₂O₆(100) [perovskite (110)]", "family": "metals on semiconductors and insulators", "design": {"substrate": "BaSrTi2O6", "film": "NbN", "fit": 1}, "method": "One abrupt interface between two stoichiometric slabs in vacuum, at 0 K, with the film strained to the substrate. Indices are on the axes of each space group's standard setting. Each crystal was relaxed beforehand in r²SCAN+rVV10 in VASP. The learned potential PET-MAD ranked its faces and endings, and with D3 chose the arrangement, and but for magnetic metals and some other magnets set the film's thinning and inner displacements and each slab's far face, which DFT holds as they are. r²SCAN+rVV10 in our DFT code (PAW, 480 eV, dipole correction) relaxed up to 6 Å on each side of the interface, and the same atoms of each slab alone, for up to three pairs of endings. The values are those of the pair with the highest work of separation less the cost of its two cuts, which is the potential's less what the bare slabs gain in DFT. Band edges are those of the unstrained bulk crystals in HSE06, plus any spin–orbit shift from r²SCAN in VASP, lined up by the atoms' potentials in each slab's middle, and followed to the interface along any field there.", "check_against_measurements": {"summary": "The barriers were compared with published measurements on 249 pairs, whatever face was measured and with a pair's two barriers related by its measured gap, and were 0.45 eV off for electrons and 0.53 for holes (root mean square), with the largest misses on wide gaps. Their differences between two substrates under one metal beat predicting none, though for electrons only narrowly without the gaps of over 5 eV, but those between two metals on one substrate didn't: they were 0.44 eV off against 0.38, though 70% of those measured at 0.2 eV or more had the right sign. The works were compared with those of 62 pairs, mostly from liquid drops on ceramics or glass and then raised by 28% (the median by which the solid metals' calculated surface energies exceed their liquids' measured surface tensions), and were 0.76 J/m² too high on average, most of all on nitrides, SiC and diamond, and their differences were worse than predicting none (1.04 against 0.54 J/m²). The dipole is unchecked. Where two metals' barriers were calculated to differ by 0.65 eV or more, the measured difference was typically a third of that, so a ranking of metals is the calculation's, and may not hold in real contacts. The 25 electron barriers that were calculated at 0.6 eV or less, with 1.5 eV or more for holes, were 0.5 eV too low on average. About a fifth of the library was added after this comparison: most of its magnets, ordered alloys and semimetals, every crystal of over 24 atoms, and those with Pr, Nd or a noble gas. Eleven electron barriers with those metals, seven of them Cr's, were then 0.77 eV off, or 0.43 without Cr on BN, which was 2.2 eV too low. Three more were stopped unfinished.", "properties": {"electron barrier": {"bar": "missed, with an error in a change of substrate of 0.63 eV, against a bar of 0.40 and 1.31 for predicting no change", "least_change_taken_as_resolved": "0.65 eV"}, "hole barrier": {"bar": "missed, with an error in a change of substrate of 0.80 eV, against a bar of 0.40 and 1.71 for predicting no change", "least_change_taken_as_resolved": "0.8 eV"}}, "failed": {"a barrier's change between two metals on one substrate": "an error of 0.44 eV, against a bar of 0.40 and 0.38 for predicting no change", "work of separation": "an error in a change of 1.04 J/m², against a bar of 0.45 and 0.54 for predicting no change"}}, "warnings": ["BaSrTi₂O₆ is a small ordered cell, which stands for a crystal whose mixed atoms are usually disordered. Its gap and band edges may differ from a random one's by a few tenths of an eV.", "Nothing tests whether the two crystals would react, or whether this interface could be grown. Other faces, endings or oxygen contents can give very different values."], "caution": "Some of these results are doubtful; see the notes after them.", "substrate": {"formula": "BaSrTi2O6", "space_group": "I4mm", "lattice_lengths_A": [5.577, 5.577, 7.928], "face": "(100)", "cells_in_the_ending": 1, "outer_planes_before_relaxing": "O₂, BaSrTi₂O₂ at 1.4 Å, O₄ at 2.8 Å", "hse06_gap_eV": 3.31, "r2scan_rvv10_gap_without_spin_orbit_coupling_eV": 2.23, "spin_orbit_coupling_included": true, "bare_ionisation_energy_eV": 7.02, "bare_electron_affinity_eV": 3.72}, "film": {"formula": "NbN", "space_group": "Fm-3m", "lattice_lengths_A": [4.404, 4.404, 4.404], "face": "(100)", "cells_in_the_ending": 1, "outer_planes_before_relaxing": "NbN, NbN at 2.2 Å", "note": "The lattice lengths are the unstrained crystal's, and the bare levels the strained film's.", "bare_work_function_eV": 3.11}, "fit": "9 cells of NbN(100) on 2 of BaSrTi₂O₆(100), with [011] along [011], in 88.4 Å² and 248 atoms; the film is strained by +3.8% and −2.4% in the plane and +0.0% along its normal", "values": {"electron_barrier_eV": 0.03, "hole_barrier_eV": 3.28, "work_of_separation_J_per_m2": 1.51, "shortest_distance_across_A": 1.98, "interface_dipole_eV": -0.64}, "standard_errors": {"electron_barrier_eV": 0.2, "hole_barrier_eV": 0.2, "interface_dipole_eV": 0.2}, "definitions": {"electron_barrier_eV": "The substrate's conduction edge less the Fermi level.", "hole_barrier_eV": "The Fermi level less the substrate's valence edge.", "work_of_separation_J_per_m2": "The energy to part the interface into two relaxed slabs, with the film still strained.", "shortest_distance_across_A": "The shortest distance between an atom of the substrate and one of the film.", "interface_dipole_eV": "How far joining raises the film's levels against the substrate's, from where a common vacuum level puts them.", "standard_errors": "Rough allowances for tied endings, a field in a slab, charge in r²SCAN's bands or a semimetal's gap on the k-mesh. They aren't statistical, and leave out the method's own error."}, "search": ["the learned potential PET-MAD, with D3's dispersion, relaxed 32 placings, and has a work of separation of 1.40 J/m² for this one", "BaSrTi₂O₆ ends, before relaxing and in one cell of its face, in O₂, BaSrTi₂O₂ at 1.4 Å, O₄ at 2.8 Å", "NbN ends, before relaxing and in one cell of its face, in NbN, NbN at 2.2 Å", "BaSrTi₂O₆'s indices are on its ordered cell's axes, and its (100) is the (110) face of its parent perovskite"], "other_endings": [], "bonding": "shortest distance across 1.98 Å (Nb–O, the film's atom first); contacts within 1.17 times their covalent radii and 0.7 Å of both atoms' shortest: Nb–O 7.9 per nm² at 1.98–2.64 Å, N–Ti 1.1 per nm² at 2.05 Å, N–Ba 2.3 per nm² at 2.81–3.26 Å, N–Sr 1.1 per nm² at 2.99 Å, Nb–Ba 2.3 per nm² at 3.51–3.56 Å", "structure": {"cell_A": [[5.577, 7.928, 0.0], [-5.577, 7.928, 0.0], [0.0, 0.0, 46.08]], "symbols": "O O Ba Sr Ti Ti O O O O O O Ba Sr Ti Ti O O O O O O Ba Sr Ti Ti O O O O O O Ba Sr Ti Ti O O O O O O Ba Sr Ti Ti O O O O O O Ba Sr Ti Ti O O O O O O Ba Sr Ti Ti O O O O O O Ba Sr Ti Ti O O O O O O Ba Sr Ti Ti O O O O O O Ba Sr Ti Ti O O O O O O Ba Sr Ti Ti O O O O O O Ba Sr Ti Ti O O O O O O Ba Sr Ti Ti O O O O O O Ba Sr Ti Ti O O O O Nb N Nb N Nb N Nb N Nb N Nb N Nb N Nb N Nb N Nb N Nb N Nb N Nb N Nb N Nb N Nb N Nb N Nb N Nb N Nb N Nb N Nb N Nb N Nb N Nb N Nb N Nb N Nb N Nb N Nb N Nb N Nb N Nb N Nb N Nb N Nb N Nb N Nb N Nb N Nb N Nb N Nb N Nb N Nb N Nb N Nb N Nb N Nb N Nb N Nb N Nb N Nb N Nb N Nb N", "substrate_atoms": 140, "positions_from_the_learned_potential_A": [[1.21, 2.05, 7.12], [-1.24, 13.71, 7.12], [-0.0, 7.88, 8.04], [-0.03, 3.92, 8.29], [3.04, 5.9, 8.29], [-3.07, 9.89, 8.28], [2.77, 7.87, 8.16], [-2.77, 11.82, 8.28], [4.06, 5.95, 9.77], [1.21, 5.86, 9.47], [-4.08, 9.79, 9.77], [-1.24, 9.83, 9.49], [-2.8, 11.86, 11.05], [2.8, 7.92, 11.04], [-0.06, 1.98, 11.0], [0.05, 5.98, 11.0], [-0.01, 3.87, 11.0], [0.02, 7.84, 11.01], [-4.18, 9.84, 12.41], [-1.4, 9.84, 12.41], [-1.39, 13.8, 12.41], [1.39, 5.87, 12.41], [-0.0, 7.89, 13.8], [0.0, 3.95, 13.8], [2.79, 5.95, 13.8], [-2.79, 9.91, 13.8], [2.79, 7.84, 13.8], [-2.79, 11.81, 13.8], [-1.39, 13.8, 15.2], [1.39, 5.87, 15.2], [-4.18, 9.84, 15.2], [-1.4, 9.84, 15.2], [-2.79, 11.86, 16.59], [2.79, 7.92, 16.59], [0.0, 1.98, 16.59], [0.0, 5.95, 16.59], [0.0, 3.88, 16.59], [-0.0, 7.84, 16.59], [-4.18, 9.84, 17.98], [-1.4, 9.84, 17.98], [-1.39, 13.8, 17.99], [1.39, 5.87, 17.99], [-0.0, 7.89, 19.38], [-0.0, 3.95, 19.38], [2.79, 5.95, 19.38], [-2.79, 9.91, 19.38], [2.79, 7.84, 19.38], [-2.79, 11.81, 19.38], [-1.42, 13.8, 20.82], [1.33, 5.89, 20.78], [-4.13, 9.86, 20.83], [-1.32, 9.86, 20.77], [-2.79, 11.85, 22.12], [2.86, 7.93, 22.14], [-0.03, 1.92, 22.22], [0.05, 5.94, 22.09], [-0.01, 4.0, 22.27], [0.01, 7.88, 22.26], [-4.21, 9.84, 23.63], [-1.49, 9.65, 23.5], [-1.34, 13.84, 23.63], [1.51, 6.1, 23.5], [0.01, 7.89, 25.1], [-0.05, 3.99, 24.79], [2.68, 5.81, 24.88], [-2.67, 9.94, 24.88], [3.03, 7.63, 25.64], [-2.77, 11.84, 24.78], [1.23, 5.52, 26.01], [-1.2, 10.22, 26.0], [1.21, 9.98, 7.12], [-1.24, 5.78, 7.12], [-0.0, 15.81, 8.04], [-0.03, 11.84, 8.29], [-2.54, 5.9, 8.29], [2.51, 9.89, 8.28], [-2.81, 7.87, 8.16], [2.8, 11.82, 8.28], [-1.52, 5.95, 9.77], [1.21, 13.79, 9.47], [1.5, 9.79, 9.77], [-1.24, 1.91, 9.49], [2.77, 11.86, 11.05], [-2.78, 7.92, 11.04], [-0.06, 9.91, 11.0], [0.05, 13.91, 11.0], [-0.01, 11.8, 11.0], [0.02, 15.77, 11.01], [1.4, 9.84, 12.41], [4.18, 9.84, 12.41], [-1.39, 5.87, 12.41], [1.39, 13.8, 12.41], [-0.0, 15.82, 13.8], [-0.0, 11.88, 13.8], [-2.79, 5.95, 13.8], [2.79, 9.91, 13.8], [-2.79, 7.84, 13.8], [2.79, 11.81, 13.8], [-1.39, 5.87, 15.2], [1.39, 13.8, 15.2], [1.4, 9.84, 15.2], [4.18, 9.84, 15.2], [2.79, 11.86, 16.59], [-2.79, 7.92, 16.59], [0.0, 9.91, 16.59], [-0.0, 13.88, 16.59], [-0.0, 11.81, 16.59], [0.0, 15.77, 16.59], [1.4, 9.84, 17.98], [4.18, 9.84, 17.98], [-1.39, 5.87, 17.99], [1.39, 13.8, 17.99], [-0.0, 15.82, 19.38], [0.0, 11.88, 19.38], [-2.79, 5.95, 19.38], [2.79, 9.91, 19.38], [-2.79, 7.84, 19.38], [2.79, 11.81, 19.38], [-1.43, 5.93, 20.92], [1.37, 13.77, 20.78], [1.45, 9.81, 20.93], [-1.36, 1.96, 20.79], [2.8, 11.84, 22.27], [-2.85, 7.84, 22.14], [-0.06, 9.82, 22.07], [0.04, 13.84, 22.22], [0.03, 11.74, 22.28], [0.01, 15.8, 22.15], [1.56, 9.8, 24.24], [4.13, 9.81, 23.55], [-1.5, 5.97, 24.15], [-4.09, 5.94, 23.53], [0.02, 15.8, 24.88], [0.06, 11.77, 24.79], [-2.99, 5.9, 25.35], [3.05, 9.84, 25.4], [-3.0, 8.12, 25.63], [-2.74, 3.93, 25.62], [0.75, 13.66, 25.93], [-0.65, 2.09, 25.96], [-0.42, 4.56, 38.69], [1.75, 5.0, 38.96], [1.76, 5.0, 36.77], [-0.41, 4.56, 36.59], [-0.41, 4.56, 34.43], [1.76, 5.0, 34.43], [1.5, 4.88, 32.27], [-0.63, 4.22, 32.27], [-0.49, 4.46, 30.05], [1.66, 4.68, 30.12], [1.58, 4.94, 27.93], [-0.56, 4.28, 27.87], [-2.9, 6.32, 38.69], [-0.73, 6.76, 38.96], [-0.72, 6.76, 36.77], [-2.89, 6.32, 36.59], [-2.89, 6.32, 34.43], [-0.72, 6.76, 34.43], [-0.87, 6.43, 32.32], [-3.09, 6.09, 32.16], [-3.06, 6.12, 29.86], [-0.85, 6.67, 30.16], [-0.78, 6.42, 28.13], [-2.83, 6.13, 27.55], [-5.37, 8.08, 38.69], [-3.21, 8.52, 38.96], [-3.2, 8.52, 36.77], [-5.36, 8.08, 36.59], [-5.36, 8.08, 34.43], [-3.2, 8.52, 34.43], [-3.46, 8.32, 32.33], [-0.01, 15.75, 32.18], [-5.39, 7.91, 29.9], [-3.3, 8.29, 30.1], [-3.35, 8.31, 27.85], [-0.0, 15.77, 27.73], [3.3, 9.85, 38.69], [-0.11, 2.36, 38.96], [-0.1, 2.36, 36.77], [3.31, 9.84, 36.59], [3.31, 9.84, 34.43], [-0.1, 2.35, 34.43], [-0.24, 2.05, 32.32], [3.12, 9.58, 32.17], [3.13, 9.72, 29.87], [-0.22, 2.18, 30.1], [-0.16, 2.07, 27.88], [2.96, 9.66, 27.57], [0.82, 11.61, 38.69], [-2.59, 4.12, 38.96], [-2.58, 4.12, 36.77], [0.83, 11.61, 36.59], [0.83, 11.6, 34.43], [-2.58, 4.12, 34.43], [2.79, 11.77, 32.32], [0.62, 11.46, 32.2], [0.83, 11.41, 29.97], [-2.62, 3.97, 30.1], [2.78, 11.85, 27.87], [0.6, 11.44, 27.78], [-1.66, 13.37, 38.69], [0.51, 13.81, 38.96], [0.52, 13.81, 36.77], [-1.65, 13.37, 36.59], [-1.65, 13.37, 34.43], [0.52, 13.81, 34.43], [0.28, 13.62, 32.32], [-1.87, 13.06, 32.23], [3.73, 5.36, 29.94], [0.33, 13.59, 30.13], [0.45, 13.64, 27.88], [-1.79, 13.2, 27.72], [1.44, 7.2, 38.69], [3.61, 7.64, 38.96], [3.62, 7.64, 36.77], [1.45, 7.2, 36.59], [1.45, 7.2, 34.43], [3.62, 7.64, 34.43], [3.45, 7.35, 32.27], [1.24, 7.1, 32.28], [1.44, 6.91, 30.09], [3.56, 7.56, 30.05], [3.31, 7.45, 27.86], [1.24, 7.14, 27.98], [-1.04, 8.97, 38.69], [1.13, 9.41, 38.96], [1.14, 9.4, 36.77], [-1.03, 8.96, 36.59], [-1.03, 8.96, 34.43], [1.14, 9.4, 34.43], [0.88, 9.31, 32.31], [-1.27, 8.63, 32.3], [-1.23, 8.92, 30.12], [0.98, 9.13, 30.15], [0.89, 9.35, 28.11], [-1.19, 8.64, 28.01], [-3.52, 10.73, 38.69], [-1.35, 11.17, 38.96], [-1.34, 11.17, 36.77], [-3.5, 10.73, 36.59], [-3.51, 10.72, 34.43], [-1.34, 11.16, 34.43], [-1.48, 10.87, 32.28], [-3.68, 10.56, 32.2], [-3.57, 10.46, 29.89], [-1.42, 11.12, 30.1], [-1.54, 10.84, 27.91], [-3.68, 10.55, 27.66]], "relaxed_positions_A": [[1.21, 2.05, 7.12], [-1.24, 13.71, 7.12], [-0.0, 7.88, 8.04], [-0.03, 3.92, 8.29], [3.04, 5.9, 8.29], [-3.07, 9.89, 8.28], [2.77, 7.87, 8.16], [-2.77, 11.82, 8.28], [4.06, 5.95, 9.77], [1.21, 5.86, 9.47], [-4.08, 9.79, 9.77], [-1.24, 9.83, 9.49], [-2.8, 11.86, 11.05], [2.8, 7.92, 11.04], [-0.06, 1.98, 11.0], [0.05, 5.98, 11.0], [-0.01, 3.87, 11.0], [0.02, 7.84, 11.01], [-4.18, 9.84, 12.41], [-1.4, 9.84, 12.41], [-1.39, 13.8, 12.41], [1.39, 5.87, 12.41], [0.0, 7.89, 13.8], [0.0, 3.95, 13.8], [2.79, 5.95, 13.8], [-2.79, 9.91, 13.8], [2.79, 7.84, 13.8], [-2.79, 11.81, 13.8], [-1.39, 13.8, 15.2], [1.39, 5.87, 15.2], [-4.18, 9.84, 15.2], [-1.4, 9.84, 15.2], [-2.79, 11.86, 16.59], [2.79, 7.92, 16.59], [0.0, 1.98, 16.59], [0.0, 5.95, 16.59], [0.0, 3.88, 16.59], [0.0, 7.84, 16.59], [-4.18, 9.84, 17.98], [-1.4, 9.84, 17.98], [-1.39, 13.8, 17.99], [1.39, 5.87, 17.99], [0.0, 7.89, 19.38], [0.0, 3.95, 19.38], [2.79, 5.95, 19.38], [-2.79, 9.91, 19.38], [2.79, 7.84, 19.38], [-2.79, 11.81, 19.38], [-1.4, 13.79, 20.85], [1.36, 5.91, 20.8], [-4.12, 9.84, 20.84], [-1.32, 9.87, 20.78], [-2.8, 11.85, 22.13], [2.84, 7.9, 22.12], [-0.04, 1.92, 22.21], [0.02, 5.95, 22.15], [0.03, 3.97, 22.23], [0.09, 7.91, 22.27], [-4.14, 9.78, 23.66], [-1.4, 9.66, 23.54], [-1.3, 13.79, 23.71], [1.55, 6.09, 23.55], [0.11, 7.87, 25.14], [0.05, 3.98, 24.73], [2.73, 5.78, 24.92], [-2.61, 9.88, 24.87], [3.08, 7.47, 25.77], [-2.77, 11.78, 24.81], [1.23, 5.47, 26.1], [-1.23, 10.22, 26.11], [1.21, 9.98, 7.12], [-1.24, 5.78, 7.12], [-0.0, 15.81, 8.04], [-0.03, 11.84, 8.29], [-2.54, 5.9, 8.29], [2.51, 9.89, 8.28], [-2.81, 7.87, 8.16], [2.8, 11.82, 8.28], [-1.52, 5.95, 9.77], [1.21, 13.79, 9.47], [1.5, 9.79, 9.77], [-1.24, 1.91, 9.49], [2.77, 11.86, 11.05], [-2.78, 7.92, 11.04], [-0.06, 9.91, 11.0], [0.05, 13.91, 11.0], [-0.01, 11.8, 11.0], [0.02, 15.77, 11.01], [1.4, 9.84, 12.41], [4.18, 9.84, 12.41], [-1.39, 5.87, 12.41], [1.39, 13.8, 12.41], [0.0, 15.82, 13.8], [0.0, 11.88, 13.8], [-2.79, 5.95, 13.8], [2.79, 9.91, 13.8], [-2.79, 7.84, 13.8], [2.79, 11.81, 13.8], [-1.39, 5.87, 15.2], [1.39, 13.8, 15.2], [1.4, 9.84, 15.2], [4.18, 9.84, 15.2], [2.79, 11.86, 16.59], [-2.79, 7.92, 16.59], [0.0, 9.91, 16.59], [0.0, 13.88, 16.59], [0.0, 11.81, 16.59], [0.0, 15.77, 16.59], [1.4, 9.84, 17.98], [4.18, 9.84, 17.98], [-1.39, 5.87, 17.99], [1.39, 13.8, 17.99], [0.0, 15.82, 19.38], [0.0, 11.88, 19.38], [-2.79, 5.95, 19.38], [2.79, 9.91, 19.38], [-2.79, 7.84, 19.38], [2.79, 11.81, 19.38], [-1.42, 5.95, 20.91], [1.37, 13.77, 20.8], [1.47, 9.83, 20.93], [-1.35, 1.95, 20.79], [2.83, 11.83, 22.23], [-2.84, 7.87, 22.08], [-0.05, 9.84, 22.07], [-0.0, 13.83, 22.15], [0.06, 11.76, 22.32], [-0.01, 15.77, 22.18], [1.61, 9.87, 24.51], [4.17, 9.86, 23.57], [-1.35, 5.97, 23.92], [-3.99, 5.96, 23.54], [0.0, 15.8, 24.9], [0.06, 11.81, 24.88], [-2.95, 6.0, 25.05], [3.13, 10.05, 25.57], [-2.84, 7.93, 25.55], [-2.55, 4.09, 25.68], [0.95, 13.71, 26.01], [-0.54, 2.14, 25.99], [-0.55, 4.43, 38.83], [1.62, 4.87, 39.09], [1.63, 4.87, 36.9], [-0.54, 4.43, 36.73], [-0.54, 4.43, 34.57], [1.63, 4.87, 34.57], [1.49, 4.97, 32.37], [-0.55, 4.23, 32.36], [-0.66, 4.45, 30.13], [1.57, 4.76, 30.19], [1.57, 4.88, 27.99], [-0.56, 4.29, 27.95], [-3.03, 6.2, 38.83], [-0.86, 6.64, 39.09], [-0.85, 6.63, 36.9], [-3.02, 6.19, 36.73], [-3.02, 6.19, 34.57], [-0.85, 6.63, 34.57], [-0.77, 6.46, 32.42], [-3.01, 6.16, 32.4], [-2.91, 5.99, 30.22], [-0.81, 6.73, 30.3], [-0.76, 6.44, 28.28], [-2.94, 6.16, 28.07], [-5.51, 7.96, 38.83], [-3.34, 8.4, 39.09], [-3.33, 8.4, 36.9], [-5.5, 7.96, 36.73], [-5.5, 7.95, 34.57], [-3.33, 8.39, 34.57], [-3.5, 8.39, 32.43], [-0.01, 15.72, 32.23], [-5.46, 7.95, 29.93], [-3.33, 8.21, 30.23], [-3.4, 8.35, 28.09], [-0.02, 15.79, 27.71], [3.17, 9.72, 38.83], [-0.24, 2.23, 39.09], [-0.23, 2.23, 36.9], [3.18, 9.72, 36.73], [3.18, 9.71, 34.57], [-0.23, 2.23, 34.57], [-0.16, 2.01, 32.43], [3.16, 9.68, 32.26], [3.21, 9.76, 29.89], [-0.21, 2.22, 30.21], [-0.25, 2.03, 27.95], [2.96, 9.65, 27.58], [0.69, 11.48, 38.83], [-2.72, 3.99, 39.09], [-2.71, 3.99, 36.9], [0.7, 11.48, 36.73], [0.7, 11.48, 34.57], [-2.71, 3.99, 34.57], [2.9, 11.83, 32.46], [0.74, 11.58, 32.26], [0.59, 11.4, 29.99], [-2.83, 3.87, 30.18], [2.9, 11.89, 27.96], [0.72, 11.57, 27.79], [-1.79, 13.24, 38.83], [0.38, 13.68, 39.09], [0.39, 13.68, 36.9], [-1.78, 13.24, 36.73], [-1.78, 13.24, 34.57], [0.39, 13.68, 34.57], [0.34, 13.63, 32.43], [-1.83, 13.22, 32.31], [3.69, 5.45, 30.0], [0.38, 13.64, 30.13], [0.4, 13.75, 27.94], [-1.8, 13.17, 27.7], [1.31, 7.08, 38.83], [3.48, 7.52, 39.09], [3.49, 7.52, 36.9], [1.32, 7.07, 36.73], [1.32, 7.07, 34.57], [3.49, 7.51, 34.57], [3.43, 7.51, 32.41], [1.28, 7.22, 32.42], [1.45, 7.01, 30.28], [3.55, 7.64, 30.15], [3.33, 7.35, 27.93], [1.26, 7.15, 28.11], [-1.17, 8.84, 38.83], [1.0, 9.28, 39.09], [1.01, 9.28, 36.9], [-1.16, 8.84, 36.73], [-1.16, 8.83, 34.57], [1.01, 9.27, 34.57], [0.89, 9.45, 32.43], [-1.25, 8.71, 32.46], [-1.29, 8.94, 30.32], [1.01, 9.22, 30.25], [0.84, 9.45, 28.19], [-1.2, 8.7, 28.21], [-3.65, 10.6, 38.83], [-1.48, 11.04, 39.09], [-1.47, 11.04, 36.9], [-3.64, 10.6, 36.73], [-3.64, 10.6, 34.57], [-1.47, 11.04, 34.57], [-1.38, 10.98, 32.38], [-3.61, 10.65, 32.39], [-3.57, 10.46, 30.14], [-1.53, 11.18, 30.19], [-1.41, 10.97, 28.0], [-3.68, 10.56, 27.92]], "largest_force_eV_per_A": 0.075}, "notes_on_the_results": {"known_limit": "An outer plane is only partly filled on BaSrTi₂O₆(100) (which keeps O₂ of a plane of O₄). Such a face's bare levels may be far from a real surface's, and so may the line-up where the crystals hardly bond. The crystals have begun to react or mix, which the values include, where atoms have lost at least half of their shortest bonds to their own crystal and are bonded to the other: 1 O of BaSrTi₂O₆ (from Ti to Nb). Against measurements of liquid metals on crystals with a gap, this method's works of separation did worse than predicting no change. They are those of ideal, clean faces, and can be many times the measured ones, above all on diamond, SiC and nitrides. Our DFT code often warns that a k-mesh, which is shifted off Γ, lacks the crystal's symmetry. For 107 bulk crystals with that warning, the HSE06 gaps were within 0.1 eV of VASP's. Its effect on the slabs is untested.", "warnings": ["The Fermi level has reached r²SCAN's own conduction band, whose carriers hold it back, so the barriers are less sure. The edges are read just behind the relaxed atoms."]}, "run_times": ["structure search with the learned potential PET-MAD and D3 (248 atoms): 740 s on 16 vCPUs (AMD EPYC).", "r²SCAN+rVV10 potentials and edges of a bulk crystal in our DFT code (10 atoms): 10 s on 16 vCPUs (AMD EPYC).", "HSE06 band edges of a bulk crystal in our DFT code (10 atoms): 11 s on 16 vCPUs (AMD EPYC).", "r²SCAN+rVV10 relaxation of a slab in our DFT code, 4 runs (108 to 248 atoms): 120 to 2,600 s each on 16 vCPUs (AMD EPYC, Intel Xeon).", "r²SCAN+rVV10 single point of a slab in our DFT code (248 atoms): 467 s on 60 vCPUs (AMD EPYC).", "r²SCAN+rVV10 single point of a slab in our DFT code, 2 runs (108 to 140 atoms): 123 to 175 s each on 16 vCPUs (AMD EPYC, Intel Xeon)."]}